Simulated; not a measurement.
{"formula": "Ba4Bi3SbO12", "space_group": "C2/m", "property": "band gap", "method": {"name": "HSE06, without phonons or spin–orbit coupling, but for the values that name the coupling", "program": "dft", "known_error": "In our tests on 31 oxides and halides of Zn, Cd, Ga, In, Ge, Sn or Sb, HSE06's gap was nearly always narrower than the measured one, by 0.55 eV on average."}, "notes": ["Whether the gap is direct is left open, since the calculated cell is nearly 2 copies of a smaller one, whose bands it folds together.", "The change that spin–orbit coupling makes to the gap is from HSE06 made self-consistent with it."], "structure": {"cell": {"a": 10.55, "b": 6.095, "c": 10.618, "beta": 108.92}, "sites": [["Ba", "4i", 0.1297, 0, 0.3831], ["Ba", "4i", 0.3763, 0, 0.1275], ["Bi", "2a", 0, 0, 0], ["Bi", "4i", 0.2473, 0, 0.7482], ["Sb", "2d", 0, 0.5, 0.5], ["O", "4i", 0.0832, 0, 0.843], ["O", "4i", 0.4129, 0, 0.6421], ["O", "8j", 0.1295, 0.2682, 0.5986], ["O", "8j", 0.139, 0.2436, 0.1005]], "relaxed_in": "r²SCAN", "starting_structure": "a guess, made by putting other elements into another crystal's structure, and relaxing or resizing it with learned potentials"}, "values": {"band_gap_eV": 1.45, "gap_type": null, "least_direct_gap_eV": null, "band_gap_with_spin_orbit_eV": 1.33}, "ground_state": {"method": "r²SCAN", "program": "dft", "energy_above_hull_meV_per_atom": 2, "band_gap_eV": 0.99, "band_gap_with_spin_orbit_eV": 0.9, "magnetic_order": "none"}, "run_times": {"this_property": ["HSE06 single point with band energies, 2 runs (20 atoms): 19 s (15 k-points, bands at 2 k-points) and 50 s (63 k-points, bands at 5 k-points) on 16 vCPUs (AMD EPYC).", "HSE06+SOC single point with band energies (20 atoms, 15 k-points, bands at 2 k-points): 88 s on 32 vCPUs (AMD EPYC).", "Together these used 65 vCPU-minutes."]}}